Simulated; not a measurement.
{"material": "Pm-3m Ni₃Si(111) on P4/nmm AgLaOS(102)", "family": "metals on semiconductors and insulators", "design": {"substrate": "AgLaOS", "film": "Ni3Si", "fit": 1}, "method": "One abrupt interface between two stoichiometric slabs in vacuum, at 0 K, with the film strained to the substrate. Indices are on the axes of each space group's standard setting. Each crystal was relaxed beforehand in r²SCAN+rVV10 in VASP. The learned potential PET-MAD ranked its faces and endings, and with D3 chose the arrangement, and but for magnetic metals and some other magnets set the film's thinning and inner displacements and each slab's far face, which DFT holds as they are. r²SCAN+rVV10 in our DFT code (PAW, 480 eV, dipole correction) relaxed up to 6 Å on each side of the interface, and the same atoms of each slab alone, for up to three pairs of endings. The values are those of the pair with the highest work of separation less the cost of its two cuts, which is the potential's less what the bare slabs gain in DFT. Band edges are those of the unstrained bulk crystals in HSE06, plus any spin–orbit shift from r²SCAN in VASP, lined up by the atoms' potentials in each slab's middle, and followed to the interface along any field there.", "check_against_measurements": {"summary": "The barriers were compared with published measurements on 249 pairs, whatever face was measured and with a pair's two barriers related by its measured gap, and were 0.45 eV off for electrons and 0.53 for holes (root mean square), with the largest misses on wide gaps. Their differences between two substrates under one metal beat predicting none, though for electrons only narrowly without the gaps of over 5 eV, but those between two metals on one substrate didn't: they were 0.44 eV off against 0.38, though 70% of those measured at 0.2 eV or more had the right sign. The works were compared with those of 62 pairs, mostly from liquid drops on ceramics or glass and then raised by 28% (the median by which the solid metals' calculated surface energies exceed their liquids' measured surface tensions), and were 0.76 J/m² too high on average, most of all on nitrides, SiC and diamond, and their differences were worse than predicting none (1.04 against 0.54 J/m²). The dipole is unchecked. Where two metals' barriers were calculated to differ by 0.65 eV or more, the measured difference was typically a third of that, so a ranking of metals is the calculation's, and may not hold in real contacts. The 25 electron barriers that were calculated at 0.6 eV or less, with 1.5 eV or more for holes, were 0.5 eV too low on average. About a fifth of the library was added after this comparison: most of its magnets, ordered alloys and semimetals, every crystal of over 24 atoms, and those with Pr, Nd or a noble gas. Eleven electron barriers with those metals, seven of them Cr's, were then 0.77 eV off, or 0.43 without Cr on BN, which was 2.2 eV too low. Three more were stopped unfinished.", "properties": {"electron barrier": {"bar": "missed, with an error in a change of substrate of 0.63 eV, against a bar of 0.40 and 1.31 for predicting no change", "least_change_taken_as_resolved": "0.65 eV"}, "hole barrier": {"bar": "missed, with an error in a change of substrate of 0.80 eV, against a bar of 0.40 and 1.71 for predicting no change", "least_change_taken_as_resolved": "0.8 eV"}}, "failed": {"a barrier's change between two metals on one substrate": "an error of 0.44 eV, against a bar of 0.40 and 0.38 for predicting no change", "work of separation": "an error in a change of 1.04 J/m², against a bar of 0.45 and 0.54 for predicting no change"}}, "known_limit": "Against measurements of liquid metals on crystals with a gap, this method's works of separation did worse than predicting no change. They are those of ideal, clean faces, and can be many times the measured ones, above all on diamond, SiC and nitrides.", "warnings": ["Nothing tests how far the two crystals would react in time, or whether this interface could be grown. Other faces, endings or oxygen contents can give very different values."], "substrate": {"formula": "AgLaOS", "space_group": "P4/nmm", "lattice_lengths_A": [4.052, 4.052, 9.009], "face": "(102)", "cells_in_the_ending": 1, "outer_planes_before_relaxing": "AgO, S at 0.3 Å, La₂ at 0.8 Å, S at 1.2 Å", "on_the_relaxed_bare_face": "each element's outermost atom lies at a depth of 0.0 Å for O, 0.3 Å for S, 0.3 Å for Ag and 0.7 Å for La", "hse06_gap_eV": 2.39, "r2scan_rvv10_gap_without_spin_orbit_coupling_eV": 1.77, "spin_orbit_coupling_included": true, "bare_ionisation_energy_eV": 5.04, "bare_electron_affinity_eV": 2.65}, "film": {"formula": "Ni3Si", "space_group": "Pm-3m", "lattice_lengths_A": [3.458, 3.458, 3.458], "face": "(111)", "cells_in_the_ending": 1, "outer_planes_before_relaxing": "Ni₃Si, Ni₃Si at 2.0 Å", "on_the_relaxed_bare_face": "each element's outermost atom lies at a depth of 0.0 Å for Si and 0.0 Å for Ni", "note": "The lattice lengths are the unstrained crystal's, and the bare levels the strained film's.", "bare_work_function_eV": 5.26}, "fit": "5 cells of Ni₃Si(111) on 2 of AgLaOS(102), with [1-21] along [010], in 98.2 Å² and 216 atoms; the film is strained by −0.9% and −4.3% in the plane and +1.8% along its normal", "values": {"electron_barrier_eV": 1.11, "hole_barrier_eV": 1.28, "work_of_separation_J_per_m2": 1.53, "shortest_distance_across_A": 1.9, "interface_dipole_eV": 1.5}, "standard_errors": {}, "definitions": {"electron_barrier_eV": "The substrate's conduction edge less the Fermi level.", "hole_barrier_eV": "The Fermi level less the substrate's valence edge.", "work_of_separation_J_per_m2": "The energy to part the interface into two relaxed slabs, with the film still strained.", "shortest_distance_across_A": "The shortest distance between an atom of the substrate and one of the film.", "interface_dipole_eV": "How far joining raises the film's levels against the substrate's, from where a common vacuum level puts them."}, "search": ["the learned potential PET-MAD, with D3's dispersion, relaxed 32 placings, and has a work of separation of 1.56 J/m² for this one", "AgLaOS ends, before relaxing and in one cell of its face, in AgO, S at 0.3 Å, La₂ at 0.8 Å, S at 1.2 Å", "Ni₃Si ends, before relaxing and in one cell of its face, in Ni₃Si, Ni₃Si at 2.0 Å"], "other_endings": [], "bonding": "shortest distance across 1.90 Å (Ni–O, the film's atom first); contacts within 1.17 times their covalent radii and 0.7 Å of both atoms' shortest: Ni–O 2.0 per nm² at 1.90–1.91 Å, Ni–S 4.1 per nm² at 2.25–2.42 Å, Ni–Ag 7.1 per nm² at 2.49–2.87 Å, Si–Ag 1.0 per nm² at 2.74 Å, Ni–La 5.1 per nm² at 2.99–3.81 Å, Si–La 2.0 per nm² at 3.18–3.65 Å", "structure": {"cell_A": [[-8.104, 0.0, 0.0], [-4.052, -12.118, 0.0], [0.0, 0.0, 43.2]], "symbols": "Ag O S La La S Ag O Ag O S La La S Ag O Ag O S La La S Ag O Ag O S La La S Ag O Ag O S La La S Ag O Ag O S La La S Ag O Ag O S La La S Ag O Ag O S La La S Ag O Ag O S La La S Ag O Ag O S La La S Ag O Ag O S La La S Ag O Ag O S La La S Ag O Ni Ni Ni Si Ni Ni Ni Si Ni Ni Ni Si Ni Ni Ni Si Ni Ni Ni Si Ni Ni Ni Si Ni Ni Ni Si Ni Ni Ni Si Ni Ni Ni Si Ni Ni Ni Si Ni Ni Ni Si Ni Ni Ni Si Ni Ni Ni Si Ni Ni Ni Si Ni Ni Ni Si Ni Ni Ni Si Ni Ni Ni Si Ni Ni Ni Si Ni Ni Ni Si Ni Ni Ni Si Ni Ni Ni Si Ni Ni Ni Si Ni Ni Ni Si Ni Ni Ni Si Ni Ni Ni Si Ni Ni Ni Si Ni Ni Ni Si Ni Ni Ni Si Ni Ni Ni Si Ni Ni Ni Si", "substrate_atoms": 96, "positions_from_the_learned_potential_A": [[-8.1, -1.4, 7.55], [-8.1, -7.49, 7.25], [-8.1, -10.89, 7.51], [-8.1, -5.26, 7.98], [-6.08, -8.4, 7.98], [-6.08, -2.85, 8.11], [-10.13, -11.98, 8.7], [-6.08, -6.18, 8.73], [-8.1, -10.79, 10.21], [-8.1, -4.81, 10.24], [-8.1, -8.19, 10.55], [-8.11, -2.51, 10.88], [-6.08, -5.72, 11.09], [-6.08, -0.06, 11.36], [-6.08, -9.52, 11.72], [-6.08, -3.44, 11.69], [-8.1, -8.13, 13.2], [-8.1, -2.07, 13.2], [-8.1, -5.48, 13.55], [-8.1, -11.92, 13.89], [-6.08, -2.99, 14.03], [-6.08, -9.42, 14.37], [-6.08, -6.77, 14.71], [-6.08, -0.72, 14.71], [-8.1, -5.42, 16.22], [-8.1, -11.48, 16.22], [-8.1, -2.77, 16.56], [-8.1, -9.21, 16.9], [-6.08, -0.28, 17.04], [-6.08, -6.71, 17.38], [-6.08, -4.07, 17.72], [-6.08, -10.12, 17.72], [-8.09, -2.74, 19.24], [-8.11, -8.75, 19.17], [-8.11, -0.08, 19.55], [-8.1, -6.52, 19.9], [-6.09, -9.73, 20.02], [-6.08, -3.96, 20.47], [-6.72, -1.2, 21.26], [-6.08, -7.43, 20.68], [-4.17, -0.2, 22.11], [-8.08, -6.15, 22.29], [-8.2, -9.5, 22.33], [-8.07, -3.96, 23.02], [-6.04, -7.15, 23.01], [-5.84, -1.47, 23.67], [-6.42, -10.51, 23.65], [-6.02, -4.86, 23.71], [-4.05, -1.4, 7.55], [-4.05, -7.49, 7.25], [-4.05, -10.89, 7.51], [-4.05, -5.26, 7.98], [-10.13, -8.4, 7.98], [-2.02, -2.85, 8.11], [-6.08, -11.98, 8.7], [-10.13, -6.18, 8.73], [-4.05, -10.79, 10.21], [-4.05, -4.81, 10.24], [-4.05, -8.19, 10.55], [-4.05, -2.51, 10.88], [-2.03, -5.72, 11.09], [-2.02, -0.06, 11.36], [-10.13, -9.52, 11.72], [-2.03, -3.44, 11.69], [-4.05, -8.13, 13.2], [-4.05, -2.07, 13.2], [-4.05, -5.48, 13.55], [-4.05, -11.92, 13.89], [-2.03, -2.99, 14.03], [-10.13, -9.42, 14.37], [-10.13, -6.77, 14.71], [-2.03, -0.72, 14.71], [-4.05, -5.42, 16.22], [-4.05, -11.48, 16.22], [-4.05, -2.77, 16.56], [-4.05, -9.21, 16.9], [-2.03, -0.28, 17.04], [-10.13, -6.71, 17.38], [-2.03, -4.07, 17.72], [-10.13, -10.12, 17.72], [-4.12, -2.61, 19.45], [-4.06, -8.75, 19.18], [-3.99, -0.1, 19.61], [-4.06, -6.52, 19.87], [-10.15, -9.72, 20.01], [-2.02, -3.91, 20.49], [-1.71, -1.26, 21.09], [-10.13, -7.41, 20.67], [-0.16, -0.04, 23.36], [-4.03, -6.17, 22.23], [-4.14, -9.62, 22.41], [-4.03, -3.95, 22.91], [-10.12, -7.14, 23.01], [-2.29, -1.49, 23.88], [-10.12, -10.53, 23.59], [-2.01, -4.86, 23.71], [-11.16, -9.84, 35.94], [-9.15, -11.05, 35.94], [-7.11, -0.13, 35.94], [-5.09, -1.35, 35.95], [-4.45, -2.56, 33.93], [-6.47, -1.35, 33.93], [-4.44, -0.14, 33.92], [-10.52, -11.04, 33.97], [-5.82, -0.14, 31.92], [-3.79, -1.35, 31.92], [-9.87, -9.84, 31.92], [-7.84, -11.04, 31.92], [-11.23, -9.84, 29.93], [-9.21, -11.06, 29.89], [-7.18, -0.14, 29.88], [-5.16, -1.35, 29.92], [-4.52, -2.53, 27.88], [-6.54, -1.34, 27.85], [-4.53, -0.13, 27.8], [-10.58, -11.06, 27.85], [-5.84, -0.16, 25.61], [-3.81, -1.38, 25.77], [-9.93, -9.83, 26.0], [-7.9, -10.99, 25.89], [-3.06, -0.15, 35.94], [-1.04, -1.35, 35.94], [-3.06, -2.55, 35.94], [-9.15, -3.77, 35.95], [-8.5, -4.98, 33.93], [-2.42, -3.77, 33.93], [-8.5, -2.56, 33.92], [-2.42, -1.35, 33.97], [-1.76, -2.56, 31.92], [-7.84, -3.78, 31.92], [-1.77, -0.14, 31.92], [-7.84, -1.35, 31.92], [-3.14, -0.16, 29.87], [-1.11, -1.34, 29.91], [-3.12, -2.57, 29.88], [-9.21, -3.78, 29.93], [-8.62, -5.02, 27.87], [-2.49, -3.79, 27.84], [-8.59, -2.58, 27.93], [-2.49, -1.35, 27.79], [-1.77, -2.55, 25.79], [-7.88, -3.78, 25.96], [-1.82, -0.12, 25.67], [-7.89, -1.35, 26.0], [-3.06, -5.0, 35.94], [-9.15, -6.2, 35.94], [-3.06, -7.4, 35.94], [-9.15, -8.62, 35.95], [-8.5, -9.83, 33.93], [-10.52, -8.62, 33.93], [-8.5, -7.41, 33.92], [-2.42, -6.2, 33.97], [-9.87, -7.41, 31.92], [-7.84, -8.63, 31.92], [-1.77, -4.99, 31.92], [-7.84, -6.2, 31.92], [-3.13, -4.99, 29.88], [-9.21, -6.2, 29.91], [-3.14, -7.4, 29.92], [-9.21, -8.62, 29.93], [-8.53, -9.82, 27.93], [-10.58, -8.61, 27.96], [-8.54, -7.43, 27.92], [-2.49, -6.19, 27.85], [-9.93, -7.41, 25.95], [-7.89, -8.62, 25.84], [-1.82, -4.96, 25.61], [-7.92, -6.24, 25.94], [-7.11, -2.57, 35.94], [-5.1, -3.77, 35.94], [-7.11, -4.97, 35.94], [-5.09, -6.19, 35.95], [-4.45, -7.41, 33.93], [-6.47, -6.19, 33.93], [-4.44, -4.99, 33.92], [-6.47, -3.77, 33.97], [-5.82, -4.99, 31.92], [-3.79, -6.2, 31.92], [-5.82, -2.57, 31.92], [-3.79, -3.77, 31.92], [-7.18, -2.56, 29.89], [-5.16, -3.77, 29.9], [-7.19, -4.97, 29.88], [-5.16, -6.19, 29.93], [-4.51, -7.4, 27.94], [-6.54, -6.14, 27.84], [-4.55, -4.99, 27.88], [-6.52, -3.76, 27.83], [-5.87, -5.01, 25.61], [-3.85, -6.23, 25.88], [-5.87, -2.56, 25.76], [-3.87, -3.8, 26.05], [-7.11, -7.42, 35.94], [-5.1, -8.62, 35.94], [-7.11, -9.82, 35.94], [-5.09, -11.04, 35.95], [-0.4, -0.14, 33.93], [-6.47, -11.04, 33.93], [-4.44, -9.83, 33.92], [-6.47, -8.62, 33.97], [-5.82, -9.83, 31.92], [-3.79, -11.05, 31.92], [-5.82, -7.41, 31.92], [-3.79, -8.62, 31.92], [-7.17, -7.4, 29.9], [-5.16, -8.63, 29.92], [-7.18, -9.85, 29.91], [-5.16, -11.05, 29.92], [-0.48, -0.15, 27.87], [-6.53, -11.08, 27.87], [-4.48, -9.85, 27.94], [-6.53, -8.62, 27.9], [-5.84, -9.78, 25.98], [-3.82, -11.04, 25.85], [-5.87, -7.43, 25.93], [-3.83, -8.62, 25.88]], "relaxed_positions_A": [[-8.1, -1.4, 7.55], [-8.1, -7.49, 7.25], [-8.1, -10.89, 7.51], [-8.1, -5.26, 7.98], [-6.08, -8.4, 7.98], [-6.08, -2.85, 8.11], [-10.13, -11.98, 8.7], [-6.08, -6.18, 8.73], [-8.1, -10.79, 10.21], [-8.1, -4.81, 10.24], [-8.1, -8.19, 10.55], [-8.11, -2.51, 10.88], [-6.08, -5.72, 11.09], [-6.08, -0.06, 11.36], [-6.08, -9.52, 11.72], [-6.08, -3.44, 11.69], [-8.1, -8.13, 13.2], [-8.1, -2.07, 13.2], [-8.1, -5.48, 13.55], [-8.1, -11.92, 13.89], [-6.08, -2.99, 14.03], [-6.08, -9.42, 14.37], [-6.08, -6.77, 14.71], [-6.08, -0.72, 14.71], [-8.1, -5.42, 16.22], [-8.1, -11.48, 16.22], [-8.1, -2.77, 16.56], [-8.1, -9.21, 16.9], [-6.08, -0.28, 17.04], [-6.08, -6.71, 17.38], [-6.08, -4.07, 17.72], [-6.08, -10.12, 17.72], [-8.06, -2.75, 19.24], [-8.12, -8.75, 19.17], [-8.09, -0.08, 19.51], [-8.1, -6.52, 19.88], [-6.1, -9.73, 20.03], [-6.08, -4.01, 20.44], [-6.73, -1.14, 21.22], [-6.09, -7.44, 20.67], [-4.16, -0.18, 22.22], [-8.09, -6.14, 22.28], [-8.25, -9.53, 22.34], [-8.07, -3.94, 23.0], [-6.06, -7.14, 22.98], [-5.93, -1.61, 23.51], [-6.45, -10.44, 23.71], [-6.04, -4.85, 23.74], [-4.05, -1.4, 7.55], [-4.05, -7.49, 7.25], [-4.05, -10.89, 7.51], [-4.05, -5.26, 7.98], [-10.13, -8.4, 7.98], [-2.02, -2.85, 8.11], [-6.08, -11.98, 8.7], [-10.13, -6.18, 8.73], [-4.05, -10.79, 10.21], [-4.05, -4.81, 10.24], [-4.05, -8.19, 10.55], [-4.05, -2.51, 10.88], [-2.03, -5.72, 11.09], [-2.02, -0.06, 11.36], [-10.13, -9.52, 11.72], [-2.03, -3.44, 11.69], [-4.05, -8.13, 13.2], [-4.05, -2.07, 13.2], [-4.05, -5.48, 13.55], [-4.05, -11.92, 13.89], [-2.03, -2.99, 14.03], [-10.13, -9.42, 14.37], [-10.13, -6.77, 14.71], [-2.03, -0.72, 14.71], [-4.05, -5.42, 16.22], [-4.05, -11.48, 16.22], [-4.05, -2.77, 16.56], [-4.05, -9.21, 16.9], [-2.03, -0.28, 17.04], [-10.13, -6.71, 17.38], [-2.03, -4.07, 17.72], [-10.13, -10.12, 17.72], [-4.15, -2.64, 19.37], [-4.06, -8.75, 19.18], [-3.99, -0.12, 19.66], [-4.07, -6.52, 19.86], [-10.16, -9.71, 20.02], [-2.02, -3.92, 20.49], [-1.85, -1.27, 20.88], [-10.14, -7.41, 20.67], [-0.24, -0.03, 23.31], [-4.05, -6.15, 22.24], [-4.17, -9.64, 22.41], [-4.04, -3.93, 22.91], [-10.13, -7.13, 23.0], [-2.3, -1.46, 23.93], [-10.15, -10.63, 23.65], [-2.0, -4.85, 23.72], [-11.15, -9.83, 36.02], [-9.13, -11.03, 36.02], [-7.1, -0.11, 36.02], [-5.08, -1.33, 36.03], [-4.43, -2.55, 34.0], [-6.46, -1.33, 34.0], [-4.43, -0.12, 34.0], [-10.5, -11.03, 34.05], [-5.8, -0.12, 32.0], [-3.77, -1.34, 32.0], [-9.86, -9.82, 32.0], [-7.82, -11.03, 31.99], [-11.22, -9.83, 29.98], [-9.19, -11.04, 29.95], [-7.17, -0.12, 29.93], [-5.14, -1.33, 29.99], [-4.52, -2.53, 27.92], [-6.52, -1.35, 27.9], [-4.5, -0.14, 27.91], [-10.56, -11.05, 27.88], [-5.82, -0.09, 25.83], [-3.79, -1.35, 25.84], [-9.93, -9.76, 26.0], [-7.91, -10.98, 25.96], [-3.04, -0.13, 36.02], [-1.03, -1.34, 36.02], [-3.05, -2.53, 36.02], [-9.13, -3.75, 36.03], [-8.48, -4.97, 34.0], [-2.4, -3.76, 34.0], [-8.48, -2.55, 34.0], [-2.4, -1.33, 34.05], [-1.75, -2.55, 32.0], [-7.83, -3.76, 32.0], [-1.75, -0.13, 32.0], [-7.82, -1.33, 31.99], [-3.12, -0.14, 29.95], [-1.09, -1.32, 29.97], [-3.11, -2.55, 29.92], [-9.2, -3.76, 30.0], [-8.62, -5.01, 27.91], [-2.48, -3.79, 27.86], [-8.59, -2.57, 27.99], [-2.47, -1.34, 27.87], [-1.75, -2.52, 25.84], [-7.85, -3.76, 26.04], [-1.81, -0.09, 25.71], [-7.87, -1.32, 26.05], [-3.04, -4.98, 36.02], [-9.13, -6.18, 36.02], [-3.05, -7.38, 36.02], [-9.13, -8.6, 36.03], [-8.48, -9.82, 34.0], [-10.51, -8.6, 34.0], [-8.48, -7.39, 34.0], [-2.4, -6.18, 34.05], [-9.85, -7.39, 32.0], [-7.83, -8.61, 32.0], [-1.75, -4.97, 32.0], [-7.82, -6.18, 31.99], [-3.12, -4.97, 29.93], [-9.19, -6.19, 29.97], [-3.12, -7.38, 29.98], [-9.2, -8.61, 30.01], [-8.53, -9.82, 27.97], [-10.57, -8.59, 28.01], [-8.53, -7.43, 27.97], [-2.49, -6.19, 27.94], [-9.91, -7.37, 26.0], [-7.86, -8.6, 25.88], [-1.8, -4.91, 25.62], [-7.9, -6.22, 26.0], [-7.1, -2.56, 36.02], [-5.08, -3.76, 36.02], [-7.1, -4.96, 36.02], [-5.08, -6.18, 36.03], [-4.43, -7.39, 34.0], [-6.46, -6.18, 34.0], [-4.43, -4.97, 34.0], [-6.45, -3.76, 34.05], [-5.8, -4.97, 32.0], [-3.77, -6.19, 32.0], [-5.8, -2.55, 32.0], [-3.77, -3.76, 31.99], [-7.17, -2.54, 29.95], [-5.14, -3.75, 29.96], [-7.18, -4.96, 29.93], [-5.15, -6.18, 30.01], [-4.52, -7.38, 27.99], [-6.53, -6.13, 27.89], [-4.55, -4.97, 27.92], [-6.52, -3.75, 27.92], [-5.84, -4.99, 25.63], [-3.81, -6.2, 25.96], [-5.85, -2.49, 25.72], [-3.88, -3.77, 26.09], [-7.1, -7.4, 36.02], [-5.08, -8.61, 36.02], [-7.1, -9.8, 36.02], [-5.08, -11.03, 36.03], [-0.38, -0.12, 34.0], [-6.46, -11.03, 34.0], [-4.43, -9.82, 34.0], [-6.45, -8.61, 34.05], [-5.8, -9.82, 32.0], [-3.77, -11.03, 32.0], [-5.8, -7.4, 32.0], [-3.77, -8.61, 31.99], [-7.15, -7.38, 29.95], [-5.14, -8.61, 29.98], [-7.16, -9.82, 29.96], [-5.15, -11.03, 29.99], [-0.47, -0.13, 27.91], [-6.51, -11.07, 27.93], [-4.47, -9.84, 27.99], [-6.52, -8.61, 27.96], [-5.82, -9.77, 26.03], [-3.8, -11.02, 25.88], [-5.85, -7.41, 25.96], [-3.82, -8.59, 25.97]], "largest_force_eV_per_A": 0.072}, "run_times": ["structure search with the learned potential PET-MAD and D3 (216 atoms): 482 s on 16 vCPUs (AMD EPYC).", "r²SCAN+rVV10 potentials and edges of a bulk crystal in our DFT code (8 atoms): 13 s on 16 vCPUs (Intel Xeon).", "HSE06 band edges of a bulk crystal in our DFT code (8 atoms): 17 s on 16 vCPUs (Intel Xeon).", "r²SCAN+rVV10 relaxation of a slab in our DFT code, 3 runs (96 to 216 atoms): 86 to 1,250 s each on 16 vCPUs (AMD EPYC, Intel Xeon).", "r²SCAN+rVV10 single point of a slab in our DFT code (216 atoms): 621 s on 60 vCPUs (AMD EPYC).", "r²SCAN+rVV10 single point of a slab in our DFT code, 2 runs (96 to 120 atoms): 187 to 232 s each on 16 vCPUs (AMD EPYC, Intel Xeon)."]}